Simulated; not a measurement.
{"formula": "TaIr3In2", "space_group": "P4/mmm", "property": "Bader charges", "method": {"name": "r²SCAN, with Bader's analysis of the density", "program": "our DFT code", "known_error": "In our tests on over 100 crystals, our DFT code's and VASP's mean charges of an element differed by 0.01 e in the median, and by about 0.3 e at most, in perchlorates, where our DFT code's match a calculation with all the electrons."}, "notes": ["Sites are numbered by element in the order of the structure's list, and are given only where an element's atoms differ by 0.05 e or more.", "A Bader charge is not an oxidation state: in a salt it's usually smaller, and in an alloy it also counts how the atoms share the space.", "Our own script averages the atoms' charges, and gives any maximum of the density on a bond between two like atoms of a non-metal or metalloid to those atoms.", "Electrons between the atoms, as in an electride, count as an atom's unless the density has a maximum there.", "The values leave out spin–orbit coupling."], "values": {"mean_charges_e": {"Ta": 1.53, "Ir": -1.05, "In": 0.81}, "charges_of_unlike_sites_e": {"Ir1": -0.9, "Ir2": -1.13}, "mean_basin_volumes_Å3": {"Ta": 12.3, "Ir": 19.5, "In": 14.1}}, "structure": {"cell": {"a": 2.986, "c": 11.119}, "sites": [["Ta", "1a", 0, 0, 0], ["Ir", "1d", 0.5, 0.5, 0.5], ["Ir", "2h", 0.5, 0.5, 0.1581], ["In", "2g", 0, 0, 0.3351]], "relaxed_in": "r²SCAN", "starting_structure": "a guess, made by putting other elements into a known structure and scaling its cell"}, "ground_state": {"method": "r²SCAN", "program": "our DFT code", "energy_above_hull_meV_per_atom": 173, "magnetic_order": "none"}, "run_times": {"this_property": ["Our DFT code, r²SCAN single point with Bader charges (6 atoms, 864 k-points): 16 s on 4 vCPUs (AMD EPYC)."]}}